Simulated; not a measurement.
{"property": "segregation of a dopant, solute or vacancy to a planar fault", "host": "InP", "host_structure": "zinc-blende", "fault": "intrinsic stacking fault on (1 1 1)", "guest": "interstitial He, neutral", "series": ["Interstitials at the intrinsic stacking fault on (1 1 1) in zinc-blende InP"], "definition": "A segregation energy is that of the cell with the guest at a site, less that with it at the reference, 12.4 Å from the fault's middle. A negative one means that the fault binds the guest. The record is for this charge alone, which needn't be the stable one.", "method": "r²SCAN in VASP 6.6.1, with plane waves and PAW, in a fixed periodic cell of 192 sites, in which the faults lie 27 Å apart and the guest 14.6 Å from its images. The learned potential PET-MAD, which knows no charge, relaxed 24 starts, in the empty spheres and bonds near the fault and far from it. r²SCAN relaxed every atom from 9 starts, among them the potential's lowest forms, shaken and without symmetry. It took the PAW files P, In and He, and our own optimiser moved the atoms. Any Bader charges are critic2's, on VASP's grid, and any moments are within the PAW spheres. The plane waves had a cutoff of 520 eV, with Gaussian smearing of 0.01 eV, and energies are taken to zero width. The k-mesh was 2×2×1, shifted off Γ. Each final structure was run with and without spin, unless it had closed shells and a gap of over 0.4 eV, and the lower state kept. HSE06 and PBEsol repeated the main sites as single points on r²SCAN's structures, at 520 and 520 eV. The structures were scaled by 0.998 for PBEsol, which brings the pure host to that functional's own volume. HSE06 began from r²SCAN's spin, at the one k-point (¼, ¼, ¼) and with a coarser grid for the orbitals, and its energies add r²SCAN's change from those to its own mesh and grid. There is no spin–orbit coupling, and no vibration or temperature. Neighbours are listed out to 3.14 Å, or to 1.22 times the nearest one's distance if that is more. The clean fault's and the perfect crystal's values are from smaller cells, with their own meshes and cutoffs.", "known_errors": "No segregation energy has been checked against a measurement. Wider or longer cells moved ten guests' energies by 0.003 eV (3%) on average, and at most by 0.019. A search with about three times the starts, and harder shakes, changed one of 32 cases drawn at random by over 0.01 eV: an interstitial H, by 0.08. None of those guests had a lone pair. Any checks and tests that are quoted were made in another program, our DFT code, on like cells. On 33 cases in semiconductors, the two programs' segregation energies differed on average by 0.005 eV (2%) in r²SCAN and 0.004 (2%) in HSE06, and at most by 0.04 of 1.5 eV.", "segregation_energy_on_the_lowest_site_found_in_the_fault's_own_layers_eV": {"r2SCAN": -0.17, "HSE06": -0.186, "PBEsol": -0.167}, "agreement": "The methods agree on the sign. They span 0.019, or 11% of their mean size.", "sites": [{"height_ang": -1.67, "segregation_energy_eV": {"r2SCAN": 0.6}, "r2SCAN": {"neighbours_ang": "1 In at 2.294, 1 P at 2.365, 1 P at 2.708, 2 P at 2.716, 1 In at 2.767, 2 In at 2.775", "bader_charge_e": -0.1, "gap_on_a_mesh_that_misses_the_band_edges_eV": 1.81}}, {"height_ang": -1.81, "segregation_energy_eV": {"r2SCAN": -0.17, "HSE06": -0.186, "PBEsol": -0.167}, "r2SCAN": {"neighbours_ang": "3 In at 2.751, 3 P at 2.819, 3 P at 3.176, 3 In at 3.296", "bader_charge_e": -0.1, "gap_on_a_mesh_that_misses_the_band_edges_eV": 1.81}}, {"height_ang": 4.73, "segregation_energy_eV": {"r2SCAN": 0.004}, "r2SCAN": {"neighbours_ang": "2 In at 2.624, 2 In at 2.631, 5 P at 2.972, 1 P at 2.975", "bader_charge_e": -0.1, "gap_on_a_mesh_that_misses_the_band_edges_eV": 1.82}}, {"height_ang": -11.6, "segregation_energy_eV": {"r2SCAN": 0.095}, "r2SCAN": {"neighbours_ang": "4 P at 2.617, 6 In at 2.980", "bader_charge_e": -0.1, "gap_on_a_mesh_that_misses_the_band_edges_eV": 1.81}}, {"height_ang": -12.45, "role": "the reference", "stands_at_eV": 0.0, "r2SCAN": {"neighbours_ang": "4 In at 2.627, 6 P at 2.973", "bader_charge_e": -0.1, "gap_on_a_mesh_that_misses_the_band_edges_eV": 1.82}}, {"height_ang": 12.45, "segregation_energy_eV": {"r2SCAN": 0.095}, "r2SCAN": {"neighbours_ang": "4 P at 2.617, 6 In at 2.979", "bader_charge_e": -0.1, "gap_on_a_mesh_that_misses_the_band_edges_eV": 1.81}}], "relaxation_volume_at_the_reference_from_the_cell's_pressure_r2SCAN_ang3": 3.1, "clean_fault_r2SCAN": {"energy_mJ_per_m2": 17.8, "expansion_along_the_normal_ang": 0.016, "volume_for_each_site_ang3": 26.3}, "perfect_crystal_r2SCAN": {"space_group": "F-43m (216)", "unstrained_cell_to_which_the_indices_refer": {"a_ang": 5.946, "b_ang": 5.946, "c_ang": 5.946, "alpha": 90.0, "beta": 90.0, "gamma": 90.0}, "bulk_modulus_at_fixed_shape_and_sites_GPa": 70, "unstrained_gap_on_its_own_denser_mesh_eV": 0.94}, "structures_r2SCAN": {"about": "The atoms are those nearest the guest, in Å from it, with z along the fault's normal.", "cell_ang": [[12.614, -7.283, 0.0], [0.0, 14.566, 0.0], [0.0, 0.0, 27.482]], "at_a_height_of_-1.81_ang": ["He 0.000 0.000 0.000", "In 0.000 -2.468 -1.212", "In 2.138 1.236 -1.211", "In -2.140 1.237 -1.210", "P -0.001 -2.456 1.381", "P 2.128 1.230 1.382", "P -2.129 1.231 1.383", "P 2.097 -1.208 -2.056", "P -2.098 -1.209 -2.054", "P -0.001 2.424 -2.054", "In 2.099 -1.212 2.231", "In -2.102 -1.211 2.231", "In -0.001 2.427 2.231"], "at_the_reference": ["He 0.000 0.000 0.000", "In 2.143 1.236 -0.877", "In 0.000 -0.002 2.626", "In -0.002 -2.476 -0.878", "In -2.146 1.237 -0.877", "P 2.102 1.211 1.716", "P -2.103 1.212 1.716", "P -0.001 2.426 -1.718", "P -0.001 -2.430 1.715", "P 2.100 -1.215 -1.720", "P -2.103 -1.214 -1.719"]}, "run_times": ["r²SCAN relaxation of the perfect crystal, in VASP (2 atoms): 128 s on 16 vCPUs (AMD EPYC).", "r²SCAN relaxation of a fault, with single points of it and of the perfect crystal, in VASP (16 atoms): 157 s on 32 vCPUs (AMD EPYC).", "a search of a guest's sites and forms on the learned potential PET-MAD (192 atoms): 132 s on 16 vCPUs (AMD EPYC).", "r²SCAN runs of the wide cell without a guest, in VASP, 2 runs (192 atoms): 1,512 to 2,124 s each on 32 vCPUs (AMD EPYC).", "r²SCAN relaxation and single point of a guest at one site, in VASP, 9 runs (193 atoms): 3,248 to 11,973 s each on 32 vCPUs (AMD EPYC).", "HSE06 single points on r²SCAN's structures, in VASP, 2 runs (193 atoms): 5,232 to 5,831 s each on 32 vCPUs (AMD EPYC).", "PBEsol search for the perfect crystal's volume, in VASP (2 atoms): 20 s on 16 vCPUs (AMD EPYC).", "PBEsol single points on r²SCAN's structures, in VASP, 2 runs (193 atoms): 459 to 530 s each on 32 vCPUs (AMD EPYC)."]}